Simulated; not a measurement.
{"series": "Adsorption of the hydrides of C, N, O and F on GaN(0001), with OH on three in four of the top Ga atoms and H₂O on the rest, beyond DFT", "what_changes": "the element", "about": "These values are gathered from the members' own records, and the series may have further members that aren't given here. A pair of members is compared in the methods that have both. The methods disagree on it if two put it in opposite orders, each by more than any stated margin, and it's otherwise too close to tell if one is within that margin. Signs are counted likewise. A percentage is null where the mean size is within the margin. Agreement between methods doesn't show that they're right.", "quantities": [{"quantity": "adsorption energy, in eV", "methods_and_checks": ["Plane-wave PAW DFT, with one adsorbate in a periodic slab's cell. A learned potential proposed the poses, r²SCAN+rVV10 relaxed the best, and the other functionals took its lowest structure, which they relaxed again on metals and left as it was elsewhere, so another form may be lower in them. Each value is for the lowest structure found in which the adsorbate stays whole, counted from the clean slab and the free adsorbate, and is negative for binding. A member that reacted in every start, or in effect in its lowest structure, is missing. Reactions weren't searched for and no barrier was calculated, so a member with no remark on a lower product may be only metastable too. Members can also differ in their cell, as each one's coverage shows, and unlike surfaces in their slab's thickness and in how fully they're ended. The methods beyond DFT are single points on r²SCAN+rVV10's structures. The RPA takes the whole slab and PBEsol's orbitals, and rSE adds renormalised single excitations. A CCSD(T)-corrected value is RPA+rSE's on the slab, or failing that r²SCAN+rVV10's, plus CCSD(T)'s difference from it on a capped cluster."], "members": [{"member": "NH3", "note": "1.0 per nm²; hydrogen-bonded; counted from a metastable form of the clean slab; the search also met a lower product of a reaction, at -0.98 eV in r²SCAN+rVV10; in r²SCAN+rVV10 its class is unchecked against measurements; in RPA+rSE its class is unchecked against measurements", "RPA+rSE": -0.59, "RPA": -0.42, "r²SCAN+rVV10": -0.6, "rev-vdW-DF2": -0.6, "RPBE-D3": -0.56, "HSE06-D3": -0.59, "ωB97M-V": -0.49}, {"member": "H2O", "note": "1.0 per nm²; hydrogen-bonded, with 1 O–H bond of the slab opened; counted from a metastable form of the clean slab; in r²SCAN+rVV10 its class is unchecked against measurements; in RPA+rSE its class is unchecked against measurements", "RPA+rSE": -0.71, "RPA": -0.54, "r²SCAN+rVV10": -0.82, "rev-vdW-DF2": -0.75, "RPBE-D3": -0.65, "HSE06-D3": -0.77, "ωB97M-V": -0.63}, {"member": "HF", "note": "1.0 per nm²; H bonded to the surface's O at 1.26 Å, hydrogen-bonded; counted from a metastable form of the clean slab; in r²SCAN+rVV10 its class is unchecked against measurements; in RPA+rSE its class is unchecked against measurements", "RPA+rSE": -0.85, "RPA": -0.68, "r²SCAN+rVV10": -0.96, "rev-vdW-DF2": -0.9, "RPBE-D3": -0.71, "HSE06-D3": -0.9, "ωB97M-V": -0.8}], "agreement": {"margin": 0.05, "all methods": {"on_each_member's_sign": {"agree": 3, "disagree": 0}, "on_each_pair's_order": {"agree": 3, "disagree": 0}}, "RPA against RPA+rSE": {"on_each_member's_sign": {"agree": 3, "disagree": 0}, "on_each_pair's_order": {"agree": 3, "disagree": 0}, "mean_difference": 0.17, "mean_absolute_difference_as_percent_of_the_mean_size": 23.7, "mean_absolute_difference_in_changes_between_members_as_percent_of_their_mean_size": 0.0}, "r²SCAN+rVV10 against RPA+rSE": {"on_each_member's_sign": {"agree": 3, "disagree": 0}, "on_each_pair's_order": {"agree": 3, "disagree": 0}, "mean_difference": -0.0767, "mean_absolute_difference_as_percent_of_the_mean_size": 10.7, "mean_absolute_difference_in_changes_between_members_as_percent_of_their_mean_size": 38.5}, "rev-vdW-DF2 against RPA+rSE": {"on_each_member's_sign": {"agree": 3, "disagree": 0}, "on_each_pair's_order": {"agree": 3, "disagree": 0}, "mean_difference": -0.0333, "mean_absolute_difference_as_percent_of_the_mean_size": 4.7, "mean_absolute_difference_in_changes_between_members_as_percent_of_their_mean_size": 15.4}, "RPBE-D3 against RPA+rSE": {"on_each_member's_sign": {"agree": 3, "disagree": 0}, "on_each_pair's_order": {"agree": 3, "disagree": 0}, "mean_difference": 0.0767, "mean_absolute_difference_as_percent_of_the_mean_size": 10.7, "mean_absolute_difference_in_changes_between_members_as_percent_of_their_mean_size": 42.3}, "HSE06-D3 against RPA+rSE": {"on_each_member's_sign": {"agree": 3, "disagree": 0}, "on_each_pair's_order": {"agree": 3, "disagree": 0}, "mean_difference": -0.0367, "mean_absolute_difference_as_percent_of_the_mean_size": 5.1, "mean_absolute_difference_in_changes_between_members_as_percent_of_their_mean_size": 23.1}, "ωB97M-V against RPA+rSE": {"on_each_member's_sign": {"agree": 3, "disagree": 0}, "on_each_pair's_order": {"agree": 3, "disagree": 0}, "mean_difference": 0.0767, "mean_absolute_difference_as_percent_of_the_mean_size": 10.7, "mean_absolute_difference_in_changes_between_members_as_percent_of_their_mean_size": 19.2}}}]}